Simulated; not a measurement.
{"formula": "Fr3TcO3", "space_group": "P2_1/m", "property": "magnetic ordering temperature, exchange couplings and magnons", "method": {"name": "r²SCAN+rVV10 fit to collinear orders' energies, with a classical Monte Carlo", "program": "The DFT code and UppASD 6.0.2", "known_error": "On insulators in our tests, it came within a quarter of the measured ordering temperature for 8 of 17, and was mostly too high."}, "notes": ["The couplings are from the energies of collinear orders, with the relaxed crystal held. 17 runs were made, in cells of up to 28 atoms. The k-meshes have 12 to 24 points.", "The magnons are from linear spin-wave theory without anisotropy.", "The Curie–Weiss temperature is much rougher than an ordering temperature, and can have the wrong sign where couplings compete.", "A coupling's neighbours are the number of such pairs that an atom of its first site has, on average.", "With the same couplings, quantum spins S would have mean-field and Curie–Weiss temperatures (S + 1)/S times as large as these classical ones.", "The values leave out spin–orbit coupling.", "The remaining notes are on the crystal's structure and ground state.", "Nearly all the compounds of Fr from which the hull is built are copies of like elements' compounds, so a missing competing phase is likelier than usual.", "Without a U, the gap in r²SCAN+rVV10 of a compound with moments on an open d shell can be several times too narrow.", "r²SCAN+rVV10 can choose the wrong magnetic order, or give one to a crystal that really has none."], "caution": "Some of these results are doubtful; see the notes after them.", "structure": {"cell": {"a": 7.822, "b": 6.235, "c": 8.109, "beta": 101.48}, "sites": [["Fr", "2e", 0.0984, 0.25, 0.3003], ["Fr", "2e", 0.6291, 0.25, 0.414], ["Fr", "2e", 0.6828, 0.25, 0.9233], ["Tc", "2e", 0.1973, 0.25, 0.7819], ["O", "2e", 0.2863, 0.25, 1.0076], ["O", "2e", 0.3534, 0.25, 0.6398], ["O", "2e", 0.9627, 0.25, 0.6937]], "relaxed_in": "r²SCAN+rVV10", "starting_structure": "a guess, made by putting other elements into another crystal's structure, with its cell estimated from like compounds, by learned potentials and a fit to DFT's volumes"}, "values": {"neel_temperature_K": 3.7, "mean_field_temperature_K": 5.9, "curie_weiss_temperature_K": 1.7, "model_keeps_the_order": true, "magnon_bandwidth_meV": 2.3, "fastest_magnon_speed_km_per_s": 0.69, "slowest_magnon_speed_km_per_s": 0.23, "mean_spins_with_what_they_induce_μB": {"Tc": 2.0}, "chief_couplings": [{"pair": "Tc–Tc", "distance_Å": 5.88, "neighbours": 2, "spins": "opposed", "J_meV": -0.2}, {"pair": "Tc–Tc", "distance_Å": 6.01, "neighbours": 2, "spins": "parallel", "J_meV": 0.09}, {"pair": "Tc–Tc", "distance_Å": 6.16, "neighbours": 2, "spins": "opposed", "J_meV": -0.07}, {"pair": "Tc–Tc", "distance_Å": 6.23, "neighbours": 2, "spins": "parallel", "J_meV": 0.4}]}, "ground_state": {"method": "r²SCAN+rVV10", "program": "dft", "energy_above_hull_meV_per_atom": 0, "magnetic_order": "antiferromagnetic"}, "notes_on_the_results": {"notes": ["They are fitted to E = −Σ J e·e over pairs of unit vectors, so a positive J favours parallel spins. There are 7 couplings, out to 8.1 Å, which take in those of longer bonds. Of the couplings, 3 are too small to tell from none, and taken as none. The fit misses the energies by 0.03 meV per spin, where those energies span 1.2 meV per spin. So large a misfit could hide weak couplings that matter, so the results are rough.", "All of one atom's couplings add up to: Tc +1.52 meV. In such a sum each counts as positive where it favours this order. In the model, parallel spins lie 0.54 meV per spin above this order, with the structure held.", "In the model this order is stable against every small turn, so no spiral, canting or other order lies lower."]}, "run_times": {"this_property": ["r²SCAN+rVV10 single point, 15 runs (28 atoms, spin-polarised): from 38 s to 1.7 min (both of those: 12 k-points) on 16 vCPUs, summing to 16 min.", "r²SCAN+rVV10 single point, 2 runs (14 atoms, 24 k-points, spin-polarised): 1.7 to 2.0 min each on 4 vCPUs (Intel Xeon).", "UppASD, classical Heisenberg Monte Carlo temperature scan with the model's ground state and spin waves (4 spins and 16 couplings per cell, supercells of some thousands of spins): 24 s on 16 vCPUs (AMD EPYC).", "Together these used 4.6 vCPU-hours."]}}